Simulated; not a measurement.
{"formula": "Mg2Ir3PtSn4", "space_group": "P-4m2", "property": "plasma frequency and Fermi velocity", "method": {"name": "r²SCAN", "program": "The DFT code and BoltzTraP2 26.3.1", "known_error": "In our tests on 28 metals, its plasma frequencies missed the measured ones by 13% in the median and were mostly too high, most of all in the magnets Fe and FeSn, at 1.7 and 2.6 times the measured."}, "notes": ["BoltzTraP2 interpolated the bands from 654 irreducible k-points. The sums over the Fermi surface are at 300 K, without spin–orbit coupling. The plasma frequency is Drude's, unscreened. All electrons are taken to have one mean free path λ, which isn't calculated. Correlations that make electrons heavier are left out."], "values": {"plasma_frequency_eV": 3.73, "rms_fermi_velocity_1e5_m_per_s": 5.07, "resistivity_times_mean_free_path_1e-16_ohm_m2": 19.5, "lowest_plasma_frequency_eV": 3.14, "highest_plasma_frequency_eV": 4.0, "resistivity_times_mean_free_path_along_best_axis_1e-16_ohm_m2": 16.5, "resistivity_times_mean_free_path_along_worst_axis_1e-16_ohm_m2": 30.3}, "structure": {"cell": {"a": 4.163, "c": 11.781}, "sites": [["Mg", "2g", 0, 0.5, 0.275], ["Pt", "1a", 0, 0, 0], ["Ir", "1b", 0.5, 0.5, 0], ["Ir", "2g", 0, 0.5, 0.6426], ["Sn", "1c", 0.5, 0.5, 0.5], ["Sn", "1d", 0, 0, 0.5], ["Sn", "2g", 0, 0.5, 0.8623]], "relaxed_in": "r²SCAN", "starting_structure": "a guess, made by putting other elements into a known structure and scaling its cell"}, "ground_state": {"method": "r²SCAN", "program": "dft", "energy_above_hull_meV_per_atom": 258, "magnetic_order": "none"}, "notes_on_the_results": {"notes": ["The plasma frequency is 4.00 eV in the ab plane and 3.14 along c, with a root mean square of 3.73. On their own k-mesh, these sums have 0.42 states per eV and atom at the Fermi level.", "The resistivity times λ is 16.5 × 10⁻¹⁶ Ω m² in the ab plane and 30.3 along c, with a harmonic mean of 19.5."]}, "run_times": {"this_property": ["r²SCAN single point with band energies (10 atoms, 256 k-points, bands at 50 k-points): 25 s on 4 vCPUs (AMD EPYC).", "r²SCAN single point with band energies, 6 runs (10 atoms, 256 k-points): from 13 s (bands at 105 k-points) to 30 s (bands at 320 k-points) on 16 vCPUs (AMD EPYC), summing to 2.3 min.", "BoltzTraP2, band interpolation and Boltzmann transport, 4 runs (10 atoms, 7 bands): from 8 s (50 irreducible k-points) to 14 s (654 irreducible k-points) on 4 vCPUs (AMD EPYC), summing to 44 s.", "Together these used 42 vCPU-minutes."]}}